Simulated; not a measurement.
{"formula": "BaYGa3O7", "space_group": "Cmm2", "property": "effective masses", "method": {"name": "r²SCAN without spin–orbit coupling or phonons, as the bare bands' conductivity masses, averaged over each edge's carriers at 300 K", "program": "The DFT code and BoltzTraP2 26.3.1", "known_error": "We have no test on bands as narrow as its holes', whose masses depend strongly on the functional, and whose real carriers often hop as small polarons, while in our tests the electrons' masses of 12 semiconductors were 8% off HSE06's."}, "notes": ["A carrier's mass is the harmonic mean over directions.", "The distance to the next band is the least at one k-point, among the states within 0.1 eV of the edge.", "The remaining notes are on the crystal's structure and ground state.", "The gap in r²SCAN is typically 20 to 30% too narrow, by our tests."], "structure": {"cell": {"a": 11.159, "b": 11.625, "c": 5.322}, "sites": [["Ba", "4e", 0, 0.1613, 0], ["Y", "4d", 0.3436, 0, 0.0292], ["Ga", "4c", 0.25, 0.25, 0.4861], ["Ga", "4d", 0.1563, 0, 0.4761], ["Ga", "4e", 0, 0.3638, 0.5378], ["O", "2a", 0, 0, 0.3738], ["O", "2b", 0, 0.5, 0.7247], ["O", "4d", 0.1741, 0, 0.8101], ["O", "4e", 0, 0.3814, 0.1981], ["O", "8f", 0.1265, 0.2913, 0.6898], ["O", "8f", 0.2252, 0.1199, 0.2887]], "relaxed_in": "r²SCAN", "starting_structure": "a guess, made by putting other elements into a known structure and scaling its cell"}, "values": {"electron_mass_mₑ": 0.4, "electron_masses_by_direction_mₑ": {"along b": 0.38, "along c": 0.4, "along a": 0.41}, "electron_density_of_states_mass_mₑ": 0.39, "effective_density_of_conduction_states_at_300_K_per_cm3": 6.1e+18, "conduction_bottom_at": "Γ", "distance_to_the_next_conduction_band_eV": 1.82, "hole_mass_mₑ": 7.9, "hole_masses_by_direction_mₑ": {"along b": 3.6, "along a": 15, "along c": 30}, "hole_density_of_states_mass_mₑ": 10, "effective_density_of_valence_states_at_300_K_per_cm3": 8.1e+20, "valence_top_at": "Γ", "distance_to_the_next_valence_band_eV": 0.0}, "ground_state": {"method": "r²SCAN", "program": "dft", "energy_above_hull_meV_per_atom": 34, "magnetic_order": "none"}, "run_times": {"this_property": ["r²SCAN single point with band energies, 5 runs (24 atoms, 24 k-points): from 21 s (bands at 36 k-points) to 57 s (bands at 320 k-points) on 16 vCPUs (AMD EPYC), summing to 3.2 min.", "r²SCAN single point with band energies (24 atoms, 24 k-points, bands at 18 k-points): 33 s on 4 vCPUs (AMD EPYC).", "BoltzTraP2, band interpolation and Boltzmann transport (24 atoms, 9 bands, 323 irreducible k-points): 20 s on 4 vCPUs (AMD EPYC).", "Together these used 55 vCPU-minutes."]}}